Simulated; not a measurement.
{"film": "amorphous In–Ga–Zn oxide (In:Ga:Zn = 1:2:1)", "defect": "an added N₂ molecule", "series": "N₂ molecules in amorphous In–Ga–Zn oxide (In:Ga:Zn = 1:2:1), from site to site", "method": "Plane-wave PAW DFT in our DFT code, at the one k-point (¼, ¼, ¼) and at the film's own fixed lattice. r²SCAN found the structures, with the middle of a smooth cutoff at 330 eV in the searches and then at 540 eV. HSE06, DD-PBE0 and HISS are single points at those structures, at 510 eV. DD-PBE0 has 1/ε∞ = 0.287 of exact exchange, by the film's calculated ε∞, and HISS is a double range-separated hybrid. An even number of electrons was relaxed without spin, and then tested for a lower magnetic state in r²SCAN, but not in the hybrids. \"HSE06, relaxed\" is no single point, but has each structure converged again in HSE06. At each charge DFT relaxed starting structures about the site. Where a first round of those gave a form of the wanted sort, with an even number of electrons, a learned potential proposed more. The lowest form of that sort was taken, which needn't be the lowest in the cell. Where hops were searched, it then settled, step by step, into any lower minimum that it reaches with its charge kept, either over less than 0.2 eV or, if that minimum is no hop away, by a way no higher than its lowest hop. The film wasn't annealed about it. Only whole, neutral N₂ was searched. The first starts lay within about 3.5 Å of the chosen O, and were followed wherever they relaxed to. No dispersion correction was added, which would lower a molecule's energy in the film. Its turning and rattling are treated as harmonic vibrations, which is crude in a wide void. A formation energy counts from the free molecule at rest. The edges are from a 2×2×2 mesh through Γ. Electrons that spread over more than a quarter of the atoms are the band's, and give no value. Atoms' charges and spins, lengths and harmonic wavenumbers are r²SCAN's, the last with all but the defect's own atoms held. A free energy adds the ideal gases, those atoms' modes and an O₂'s spin states, less the chosen O's three modes for each O of the film that those atoms include or replace, and no other change in the film's vibrations or edges. To see whether the glass itself had relaxed, each of r²SCAN's forms was undone and relaxed, which can miss a gain. A form one hop away wasn't, and may include one. It's the end of a hop that was recorded, and others may end lower. In, Ga and Zn count as bonded to O, F or N within 2.65, 2.35 and 2.5 Å, and to Cl within 0.35 more. Two anions are bonded within 2.1 Å, or 2.3 with Cl. A metal's count of O leaves out an added O₂. Its bond to O is broken or made if it passes that length by 0.15 Å on both sides. Coordinates are in Å from the middle of the defect's anions, or from the O that has most of a lone hole, as are a form's distances to the chosen site and to other forms. The film's change leaves out any atom that is added or taken out, with its bonds.", "film's_making": "The film is modelled by 8 cubic, periodic and stoichiometric cells of 171 atoms, with no surface and no hydrogen of their own. A learned potential cooled each from a melt, at 10 K/ps from 1,900 to 700 K, at no pressure. r²SCAN relaxed the cells to zero pressure, though a cube keeps a shear stress of about 1 GPa, and aged them: it put a vacancy (neutral, and +2) or a proton at each O, or a hydride beside each metal atom, relaxed, undid that and relaxed again, and kept any form that was over 0.04 eV lower with no O–O or metal–metal bond. A wider search can still find lower ones. A sputtered or ALD film isn't made so, and its structure may differ.", "known_errors": "At 30 sites of ten such defects in three compositions, r²SCAN's search was repeated with up to twice the starts and other random shakes. Of their 55 forms, 51 kept their energy within 0.05 eV. The other four differed by 0.3 to 0.5 eV (20 to 35% of r²SCAN's mean gap), two each way, so a search can miss a lower form. In cells four times as large, relaxed again in r²SCAN at the lower cutoff and with no new search, 55 formation energies moved by 0.13 eV, and 39 levels by 0.12 (root mean squares; both about 9% of that gap). Those of charged added O, of two holes and of two trapped electrons moved by up to 0.5. At the same structures, 16 r²SCAN levels differed in VASP by 0.04 eV, and 47 formation energies by 0.08 (root mean squares; 3 and 6% of that gap).", "lab_check": "No energy or level of this defect in an amorphous film was compared with a measurement, so those and their trends with composition are unchecked.", "cell": {"atoms": "In18 Ga36 Zn18 O99", "side_Å": 12.97, "film's_density_g/cm³": 5.66}, "site": "cell 4, site 139, an O that was chosen beside its cell's widest void", "cell's_gap_eV": {"r²SCAN": 1.41, "HSE06": 2.56, "DD-PBE0": 3.64, "HISS": 3.5, "HSE06, relaxed": 2.61}, "charges": [{"charge": "0", "starting_structures": "27", "it_is": "an N₂ molecule", "bonds": ["N–N at 1.094 Å"], "its_anions": [{"atom": "N", "its_metals_(and_how_many_O_each_has)": "none", "Bader_charge_e": 0.0}, {"atom": "N", "its_metals_(and_how_many_O_each_has)": "Zn at 2.46 Å (4 O)", "Bader_charge_e": -0.06}], "from_the_chosen_site_Å": 2.7, "film's_change": {"furthest_move": "O by 0.17 Å"}, "atoms_within_3.5_Å_xyz": "N 0.35 0.32 0.27; N -0.35 -0.32 -0.27; O -1.75 2.16 0.36; O 1.15 -1.31 2.21; Zn 0.15 -2.21 -1.75; O 0.80 -0.64 -2.70; Zn 0.50 1.30 -2.54; O 2.66 -1.46 -0.29; Ga -2.38 1.05 1.65; O -2.92 -0.63 0.84; O 0.15 -3.22 0.07; O -1.14 0.69 2.96; O 1.15 3.10 0.78; Zn 3.28 0.33 -0.94; Ga 2.88 -1.13 1.53; O 2.33 1.88 -1.71", "its_own_atoms'_wavenumbers_cm⁻¹": [2391, 234, 196, 167, 146, 119], "formation_energy_eV": {"r²SCAN": 0.49, "HSE06": 0.86, "DD-PBE0": 0.82, "HISS": 0.72, "HSE06, relaxed": 0.85}, "to_add_for_a_free_energy_eV": {"against": "1 bar of N₂", "100 °C": 0.58}}], "note_on_the_runs": "A run of rough relaxations has up to four, with the time of all and the steps of the longest.", "run_times": ["rough r²SCAN relaxations of a search, in our DFT code, 8 runs (171 to 173 atoms): 168 to 1,859 s each on 4 vCPUs (AMD EPYC, Intel Xeon).", "relaxations with a learned potential, and not DFT (173 atoms): 7 s on one shared H100.", "r²SCAN relaxation and single point, in our DFT code (173 atoms): 577 s on 8 vCPUs (Intel Xeon).", "single points in HSE06, DD-PBE0, HISS, with the search for lower states, in our DFT code (173 atoms): 55 s on one H100.", "HSE06 relaxation and single point, in our DFT code (173 atoms): 39 s on one H100.", "r²SCAN force constants by finite differences, in our DFT code, 2 runs (171 to 173 atoms): 275 to 1,371 s each on 8 vCPUs (Intel Xeon).", "the molecule N₂ in each method, with its modes, in our DFT code (2 atoms): 206 s on 8 vCPUs (AMD EPYC).", "rough r²SCAN relaxations of a search, in our DFT code (171 atoms): 12 s on one H200.", "r²SCAN relaxation and single point, in our DFT code (171 atoms): 13 s on one H200.", "single points in HSE06, DD-PBE0, HISS, with the search for lower states, in our DFT code (171 atoms): 73 s on one H200.", "HSE06 relaxation and single point, in our DFT code (171 atoms): 22 s on one H200.", "single points in r²SCAN, HSE06, DD-PBE0, HISS, with the search for lower states, in our DFT code (171 atoms): 143 s on one H200.", "single points in HSE06, with the search for lower states, in our DFT code (171 atoms): 35 s on one H200."]}